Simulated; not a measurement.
{"material": "Fm-3m Cu(111) on I4₁/amd LuPO₄(100)", "family": "metals on semiconductors and insulators", "design": {"substrate": "LuPO4", "film": "Cu", "fit": 1}, "method": "One abrupt interface between two stoichiometric slabs in vacuum, at 0 K, with the film strained to the substrate. Indices are on the axes of each space group's standard setting. Each crystal was relaxed beforehand in r²SCAN+rVV10 in VASP. The learned potential PET-MAD ranked its faces and endings, and with D3 chose the arrangement, and but for magnetic metals and some other magnets set the film's thinning and inner displacements and each slab's far face, which DFT holds as they are. r²SCAN+rVV10 in our DFT code (PAW, 480 eV, dipole correction) relaxed up to 6 Å on each side of the interface, and the same atoms of each slab alone, for up to three pairs of endings. The values are those of the pair with the highest work of separation less the cost of its two cuts, which is the potential's less what the bare slabs gain in DFT. Band edges are those of the unstrained bulk crystals in HSE06, plus any spin–orbit shift from r²SCAN in VASP, lined up by the atoms' potentials in each slab's middle, and followed to the interface along any field there.", "check_against_measurements": {"summary": "The barriers were compared with published measurements on 249 pairs, whatever face was measured and with a pair's two barriers related by its measured gap, and were 0.45 eV off for electrons and 0.53 for holes (root mean square), with the largest misses on wide gaps. Their differences between two substrates under one metal beat predicting none, though for electrons only narrowly without the gaps of over 5 eV, but those between two metals on one substrate didn't: they were 0.44 eV off against 0.38, though 70% of those measured at 0.2 eV or more had the right sign. The works were compared with those of 62 pairs, mostly from liquid drops on ceramics or glass and then raised by 28% (the median by which the solid metals' calculated surface energies exceed their liquids' measured surface tensions), and were 0.76 J/m² too high on average, most of all on nitrides, SiC and diamond, and their differences were worse than predicting none (1.04 against 0.54 J/m²). The dipole is unchecked. Where two metals' barriers were calculated to differ by 0.65 eV or more, the measured difference was typically a third of that, so a ranking of metals is the calculation's, and may not hold in real contacts. The 25 electron barriers that were calculated at 0.6 eV or less, with 1.5 eV or more for holes, were 0.5 eV too low on average. About a fifth of the library was added after this comparison: most of its magnets, ordered alloys and semimetals, every crystal of over 24 atoms, and those with Pr, Nd or a noble gas. Eleven electron barriers with those metals, seven of them Cr's, were then 0.77 eV off, or 0.43 without Cr on BN, which was 2.2 eV too low. Three more were stopped unfinished.", "properties": {"electron barrier": {"bar": "missed, with an error in a change of substrate of 0.63 eV, against a bar of 0.40 and 1.31 for predicting no change", "least_change_taken_as_resolved": "0.65 eV"}, "hole barrier": {"bar": "missed, with an error in a change of substrate of 0.80 eV, against a bar of 0.40 and 1.71 for predicting no change", "least_change_taken_as_resolved": "0.8 eV"}}, "failed": {"a barrier's change between two metals on one substrate": "an error of 0.44 eV, against a bar of 0.40 and 0.38 for predicting no change", "work of separation": "an error in a change of 1.04 J/m², against a bar of 0.45 and 0.54 for predicting no change"}}, "warnings": ["The 4f electrons of Lu are held in the core, as for a trivalent atom, by pslibrary's PAW files with an added f projector that was set by agreement with VASP.", "Nothing tests how far the two crystals would react in time, or whether this interface could be grown. Other faces, endings or oxygen contents can give very different values."], "caution": "Some of these results are doubtful; see the notes after them.", "substrate": {"formula": "LuPO4", "space_group": "I4_1/amd", "lattice_lengths_A": [6.708, 6.708, 5.913], "face": "(100)", "cells_in_the_ending": 1, "outer_planes_before_relaxing": "O₂, Lu₂P₂O₄ at 1.2 Å, O₂ at 2.4 Å", "on_the_relaxed_bare_face": "each element's outermost atom lies at a depth of 0.0 Å for O, 1.1 Å for P and 1.2 Å for Lu", "hse06_gap_eV": 8.29, "r2scan_rvv10_gap_without_spin_orbit_coupling_eV": 7.06, "spin_orbit_coupling_included": true, "bare_ionisation_energy_eV": 8.93, "bare_electron_affinity_eV": 0.64}, "film": {"formula": "Cu", "space_group": "Fm-3m", "lattice_lengths_A": [3.569, 3.569, 3.569], "face": "(111)", "cells_in_the_ending": 1, "outer_planes_before_relaxing": "Cu, Cu at 2.1 Å", "note": "The lattice lengths are the unstrained crystal's, and the bare levels the strained film's.", "bare_work_function_eV": 4.86}, "fit": "14 cells of Cu(111) on 2 of LuPO₄(100), with [2-31] along [010], in 79.3 Å² and 228 atoms; the film is strained by +2.2% and +0.4% in the plane and −0.8% along its normal", "values": {"electron_barrier_eV": 3.71, "hole_barrier_eV": 4.58, "work_of_separation_J_per_m2": 0.78, "shortest_distance_across_A": 2.05, "interface_dipole_eV": 0.52}, "standard_errors": {}, "definitions": {"electron_barrier_eV": "The substrate's conduction edge less the Fermi level.", "hole_barrier_eV": "The Fermi level less the substrate's valence edge.", "work_of_separation_J_per_m2": "The energy to part the interface into two relaxed slabs, with the film still strained.", "shortest_distance_across_A": "The shortest distance between an atom of the substrate and one of the film.", "interface_dipole_eV": "How far joining raises the film's levels against the substrate's, from where a common vacuum level puts them."}, "search": ["the learned potential PET-MAD, with D3's dispersion, relaxed 32 placings, and has a work of separation of 0.95 J/m² for this one", "LuPO₄ ends, before relaxing and in one cell of its face, in O₂, Lu₂P₂O₄ at 1.2 Å, O₂ at 2.4 Å"], "other_endings": [], "bonding": "shortest distance across 2.05 Å (Cu–O, the film's atom first); contacts within 1.17 times their covalent radii and 0.7 Å of both atoms' shortest: Cu–O 5.0 per nm² at 2.05–2.11 Å, Cu–Lu 7.6 per nm² at 3.28–3.66 Å", "structure": {"cell_A": [[0.0, 6.708, 0.0], [-11.825, 0.0, 0.0], [0.0, 0.0, 44.8]], "symbols": "O O Lu Lu P P O O O O O O O O Lu Lu P P O O O O O O O O Lu Lu P P O O O O O O O O Lu Lu P P O O O O O O O O Lu Lu P P O O O O O O O O Lu Lu P P O O O O O O O O Lu Lu P P O O O O O O O O Lu Lu P P O O O O O O O O Lu Lu P P O O O O O O O O Lu Lu P P O O O O O O O O Lu Lu P P O O O O O O O O Lu Lu P P O O O O O O Cu Cu Cu Cu Cu Cu Cu Cu Cu Cu Cu Cu Cu Cu Cu Cu Cu Cu Cu Cu Cu Cu Cu Cu Cu Cu Cu Cu Cu Cu Cu Cu Cu Cu Cu Cu Cu Cu Cu Cu Cu Cu Cu Cu Cu Cu Cu Cu Cu Cu Cu Cu Cu Cu Cu Cu Cu Cu Cu Cu Cu Cu Cu Cu Cu Cu Cu Cu Cu Cu Cu Cu Cu Cu Cu Cu Cu Cu Cu Cu Cu Cu Cu Cu", "substrate_atoms": 144, "positions_from_the_learned_potential_A": [[-1.01, 3.35, 6.78], [-0.47, 0.0, 6.78], [-4.51, 0.0, 8.03], [-2.88, 3.36, 8.03], [-5.91, 3.35, 7.89], [-1.48, 6.71, 7.89], [-4.9, 2.18, 7.88], [-2.49, 1.18, 7.88], [-4.9, 4.53, 7.88], [-2.49, 5.53, 7.88], [-0.6, 6.71, 9.18], [-0.88, 3.35, 9.18], [-3.94, 6.71, 10.17], [-3.46, 3.36, 10.17], [-1.45, 3.36, 11.34], [-5.94, 0.0, 11.34], [-2.97, 6.71, 11.36], [-4.42, 3.35, 11.36], [-2.01, 5.51, 11.36], [-5.38, 4.55, 11.36], [-2.01, 1.2, 11.36], [-5.38, 2.16, 11.36], [-3.47, 3.35, 12.57], [-3.92, 6.71, 12.57], [-0.96, 3.35, 13.53], [-0.52, 6.71, 13.53], [-4.43, 6.71, 14.73], [-2.96, 3.35, 14.73], [-5.91, 3.35, 14.73], [-1.48, 6.71, 14.73], [-4.95, 2.16, 14.73], [-2.44, 1.2, 14.73], [-4.95, 4.55, 14.73], [-2.44, 5.51, 14.73], [-0.52, 6.71, 15.92], [-0.96, 3.35, 15.92], [-3.92, 0.0, 16.89], [-3.47, 3.35, 16.89], [-1.48, 3.35, 18.08], [-5.91, 6.71, 18.08], [-2.96, 6.71, 18.08], [-4.43, 3.35, 18.08], [-1.99, 5.51, 18.08], [-5.4, 4.55, 18.08], [-1.99, 1.2, 18.08], [-5.4, 2.16, 18.08], [-3.47, 3.35, 19.28], [-3.92, 6.71, 19.28], [-0.96, 3.35, 20.24], [-0.52, 6.71, 20.24], [-4.43, 0.0, 21.42], [-2.96, 3.36, 21.42], [-5.93, 3.35, 21.45], [-1.46, 0.0, 21.45], [-4.96, 2.16, 21.45], [-2.43, 1.19, 21.45], [-4.97, 4.55, 21.46], [-2.42, 5.51, 21.46], [-0.51, 0.0, 22.66], [-0.98, 3.34, 22.65], [-3.89, 0.01, 23.61], [-3.5, 3.33, 23.61], [-1.5, 3.35, 24.82], [-5.89, 6.7, 24.82], [-2.94, 6.71, 24.81], [-4.45, 3.34, 24.81], [-1.98, 5.51, 24.82], [-5.41, 4.54, 24.83], [-1.96, 1.18, 24.85], [-5.43, 2.16, 24.84], [-3.47, 3.34, 25.99], [-3.92, 6.71, 25.99], [-6.93, 3.35, 6.78], [-6.38, 0.0, 6.78], [-10.43, 0.0, 8.03], [-8.79, 3.36, 8.03], [-11.82, 3.35, 7.89], [-7.4, 6.71, 7.89], [-10.81, 2.18, 7.88], [-8.41, 1.18, 7.88], [-10.81, 4.53, 7.88], [-8.41, 5.53, 7.88], [-6.51, 6.71, 9.18], [-6.79, 3.35, 9.18], [-9.85, 6.71, 10.17], [-9.37, 3.36, 10.17], [-7.37, 3.36, 11.34], [-0.02, 0.0, 11.34], [-8.88, 6.71, 11.36], [-10.33, 3.35, 11.36], [-7.93, 5.51, 11.36], [-11.29, 4.55, 11.36], [-7.93, 1.2, 11.36], [-11.29, 2.16, 11.36], [-9.38, 3.35, 12.57], [-9.83, 6.71, 12.57], [-6.88, 3.35, 13.53], [-6.43, 6.71, 13.53], [-10.35, 6.71, 14.73], [-8.87, 3.35, 14.73], [0.0, 3.35, 14.73], [-7.39, 6.71, 14.73], [-10.86, 2.16, 14.73], [-8.35, 1.2, 14.73], [-10.86, 4.55, 14.73], [-8.35, 5.51, 14.73], [-6.43, 6.71, 15.92], [-6.88, 3.35, 15.92], [-9.83, 0.0, 16.89], [-9.38, 3.35, 16.89], [-7.39, 3.35, 18.08], [0.0, 6.71, 18.08], [-8.87, 6.71, 18.08], [-10.35, 3.35, 18.08], [-7.91, 5.51, 18.08], [-11.31, 4.55, 18.08], [-7.91, 1.2, 18.08], [-11.31, 2.16, 18.08], [-9.38, 3.35, 19.28], [-9.83, 6.71, 19.28], [-6.88, 3.35, 20.24], [-6.43, 6.71, 20.24], [-10.34, 0.0, 21.43], [-8.87, 3.36, 21.43], [-0.01, 3.35, 21.45], [-7.38, 0.0, 21.45], [-10.88, 2.16, 21.45], [-8.34, 1.19, 21.46], [-10.88, 4.55, 21.47], [-8.34, 5.51, 21.46], [-6.42, 0.01, 22.65], [-6.88, 3.35, 22.66], [-9.82, 0.01, 23.62], [-9.4, 3.33, 23.62], [-7.41, 3.35, 24.84], [-11.8, 6.7, 24.84], [-8.85, 6.69, 24.81], [-10.37, 3.35, 24.8], [-7.87, 5.51, 24.78], [-11.35, 4.54, 24.77], [-7.89, 1.19, 24.85], [-11.33, 2.16, 24.84], [-9.43, 3.4, 26.01], [-9.79, 6.64, 26.02], [-1.37, 6.24, 38.02], [-0.24, 0.48, 36.02], [-11.78, 5.75, 34.0], [-1.35, 6.22, 31.99], [-0.21, 0.44, 29.99], [-11.8, 5.69, 27.98], [-3.06, 1.45, 38.02], [-1.93, 2.4, 36.02], [-1.64, 0.96, 34.0], [-3.04, 1.42, 31.98], [-1.92, 2.36, 29.95], [-1.55, 0.92, 27.94], [-2.22, 3.85, 38.02], [-1.09, 4.8, 36.02], [-0.79, 3.36, 34.0], [-2.2, 3.81, 31.99], [-1.06, 4.75, 30.0], [-0.75, 3.31, 27.97], [-5.6, 0.97, 38.02], [-4.47, 1.92, 36.02], [-4.17, 0.48, 34.0], [-5.56, 0.95, 31.98], [-4.43, 1.88, 29.92], [-4.13, 0.41, 27.94], [-4.75, 3.37, 38.02], [-3.62, 4.32, 36.02], [-3.33, 2.88, 34.0], [-4.72, 3.33, 31.98], [-3.59, 4.29, 29.95], [-3.3, 2.85, 27.94], [-3.91, 5.76, 38.02], [-2.78, 0.0, 36.02], [-2.48, 5.27, 34.0], [-3.88, 5.73, 31.99], [-2.75, 6.68, 29.96], [-2.39, 5.22, 27.99], [-8.13, 0.49, 38.02], [-7.0, 1.44, 36.02], [-6.71, 0.0, 34.0], [-8.11, 0.46, 31.99], [-6.96, 1.4, 29.99], [-6.67, 6.66, 27.96], [-7.29, 2.89, 38.02], [-6.15, 3.84, 36.02], [-5.86, 2.4, 34.0], [-7.26, 2.86, 31.99], [-6.12, 3.79, 29.99], [-5.89, 2.34, 27.94], [-6.44, 5.29, 38.02], [-5.31, 6.23, 36.02], [-5.02, 4.79, 34.0], [-6.42, 5.27, 31.97], [-5.27, 6.21, 29.97], [-5.05, 4.73, 27.99], [-10.67, 0.02, 38.02], [-9.53, 0.96, 36.02], [-9.24, 6.23, 34.0], [-10.63, 6.69, 31.98], [-9.5, 0.93, 29.96], [-9.21, 6.21, 27.94], [-9.82, 2.41, 38.02], [-8.69, 3.36, 36.02], [-8.4, 1.92, 34.0], [-9.79, 2.38, 31.99], [-8.66, 3.33, 29.97], [-8.31, 1.87, 28.0], [-8.98, 4.81, 38.02], [-7.84, 5.75, 36.02], [-7.55, 4.31, 34.0], [-8.95, 4.77, 31.99], [-7.84, 5.72, 29.96], [-7.47, 4.28, 27.98], [-0.53, 1.93, 38.02], [-11.22, 2.88, 36.02], [-10.93, 1.44, 34.0], [-0.51, 1.91, 31.97], [-11.17, 2.85, 29.97], [-10.96, 1.38, 28.0], [-11.51, 4.33, 38.02], [-10.38, 5.27, 36.02], [-10.09, 3.83, 34.0], [-11.48, 4.3, 31.98], [-10.34, 5.23, 29.93], [-10.05, 3.76, 27.94]], "relaxed_positions_A": [[-1.01, 3.35, 6.78], [-0.47, 0.0, 6.78], [-4.51, 0.0, 8.03], [-2.88, 3.36, 8.03], [-5.91, 3.35, 7.89], [-1.48, 6.71, 7.89], [-4.9, 2.18, 7.88], [-2.49, 1.18, 7.88], [-4.9, 4.53, 7.88], [-2.49, 5.53, 7.88], [-0.6, 6.71, 9.18], [-0.88, 3.35, 9.18], [-3.94, 6.71, 10.17], [-3.46, 3.36, 10.17], [-1.45, 3.36, 11.34], [-5.94, 0.0, 11.34], [-2.97, 6.71, 11.36], [-4.42, 3.35, 11.36], [-2.01, 5.51, 11.36], [-5.38, 4.55, 11.36], [-2.01, 1.2, 11.36], [-5.38, 2.16, 11.36], [-3.47, 3.35, 12.57], [-3.92, 6.71, 12.57], [-0.96, 3.35, 13.53], [-0.52, 6.71, 13.53], [-4.43, 6.71, 14.73], [-2.96, 3.35, 14.73], [-5.91, 3.35, 14.73], [-1.48, 6.71, 14.73], [-4.95, 2.16, 14.73], [-2.44, 1.2, 14.73], [-4.95, 4.55, 14.73], [-2.44, 5.51, 14.73], [-0.52, 6.71, 15.92], [-0.96, 3.35, 15.92], [-3.92, 0.0, 16.89], [-3.47, 3.35, 16.89], [-1.48, 3.35, 18.08], [-5.91, 6.71, 18.08], [-2.96, 6.71, 18.08], [-4.43, 3.35, 18.08], [-1.99, 5.51, 18.08], [-5.4, 4.55, 18.08], [-1.99, 1.2, 18.08], [-5.4, 2.16, 18.08], [-3.47, 3.35, 19.28], [-3.92, 6.71, 19.28], [-0.96, 3.35, 20.24], [-0.52, 6.71, 20.24], [-4.43, -0.0, 21.43], [-2.96, 3.35, 21.43], [-5.92, 3.35, 21.45], [-1.47, -0.0, 21.44], [-4.95, 2.16, 21.44], [-2.44, 1.19, 21.44], [-4.95, 4.55, 21.44], [-2.44, 5.51, 21.44], [-0.5, -0.0, 22.64], [-0.98, 3.34, 22.64], [-3.9, -0.0, 23.57], [-3.49, 3.34, 23.57], [-1.52, 3.35, 24.8], [-5.88, 6.7, 24.8], [-2.94, 6.71, 24.78], [-4.45, 3.34, 24.78], [-1.97, 5.51, 24.8], [-5.42, 4.54, 24.8], [-1.95, 1.18, 24.79], [-5.45, 2.16, 24.79], [-3.46, 3.32, 25.94], [-3.93, 6.73, 25.94], [-6.93, 3.35, 6.78], [-6.38, 0.0, 6.78], [-10.43, 0.0, 8.03], [-8.79, 3.36, 8.03], [-11.82, 3.35, 7.89], [-7.4, 6.71, 7.89], [-10.81, 2.18, 7.88], [-8.41, 1.18, 7.88], [-10.81, 4.53, 7.88], [-8.41, 5.53, 7.88], [-6.51, 6.71, 9.18], [-6.79, 3.35, 9.18], [-9.85, 6.71, 10.17], [-9.37, 3.36, 10.17], [-7.37, 3.36, 11.34], [-0.02, 0.0, 11.34], [-8.88, 6.71, 11.36], [-10.33, 3.35, 11.36], [-7.93, 5.51, 11.36], [-11.29, 4.55, 11.36], [-7.93, 1.2, 11.36], [-11.29, 2.16, 11.36], [-9.38, 3.35, 12.57], [-9.83, 6.71, 12.57], [-6.88, 3.35, 13.53], [-6.43, 6.71, 13.53], [-10.35, 6.71, 14.73], [-8.87, 3.35, 14.73], [0.0, 3.35, 14.73], [-7.39, 6.71, 14.73], [-10.86, 2.16, 14.73], [-8.35, 1.2, 14.73], [-10.86, 4.55, 14.73], [-8.35, 5.51, 14.73], [-6.43, 6.71, 15.92], [-6.88, 3.35, 15.92], [-9.83, 0.0, 16.89], [-9.38, 3.35, 16.89], [-7.39, 3.35, 18.08], [0.0, 6.71, 18.08], [-8.87, 6.71, 18.08], [-10.35, 3.35, 18.08], [-7.91, 5.51, 18.08], [-11.31, 4.55, 18.08], [-7.91, 1.2, 18.08], [-11.31, 2.16, 18.08], [-9.38, 3.35, 19.28], [-9.83, 6.71, 19.28], [-6.88, 3.35, 20.24], [-6.43, 6.71, 20.24], [-10.35, -0.0, 21.43], [-8.87, 3.35, 21.43], [-0.01, 3.35, 21.44], [-7.39, 0.0, 21.44], [-10.86, 2.16, 21.44], [-8.35, 1.2, 21.44], [-10.86, 4.55, 21.45], [-8.35, 5.51, 21.45], [-6.41, 0.01, 22.64], [-6.89, 3.35, 22.64], [-9.82, 0.01, 23.58], [-9.4, 3.34, 23.58], [-7.43, 3.35, 24.81], [-11.79, 6.7, 24.81], [-8.84, 6.69, 24.78], [-10.37, 3.36, 24.78], [-7.86, 5.51, 24.75], [-11.36, 4.54, 24.75], [-7.88, 1.18, 24.8], [-11.34, 2.16, 24.8], [-9.41, 3.39, 25.97], [-9.81, 6.65, 25.97], [-1.38, 6.27, 38.06], [-0.25, 0.51, 36.06], [-11.78, 5.77, 34.04], [-1.35, 6.24, 32.02], [-0.2, 0.45, 30.02], [-11.79, 5.69, 28.0], [-3.07, 1.47, 38.06], [-1.94, 2.42, 36.06], [-1.64, 0.98, 34.04], [-3.04, 1.44, 32.01], [-1.92, 2.37, 29.97], [-1.55, 0.93, 27.97], [-2.22, 3.87, 38.06], [-1.09, 4.82, 36.06], [-0.8, 3.38, 34.04], [-2.2, 3.83, 32.02], [-1.05, 4.75, 30.03], [-0.74, 3.32, 27.99], [-5.6, 1.0, 38.06], [-4.47, 1.94, 36.06], [-4.18, 0.5, 34.04], [-5.56, 0.97, 32.01], [-4.42, 1.89, 29.94], [-4.12, 0.41, 27.95], [-4.76, 3.39, 38.06], [-3.63, 4.34, 36.06], [-3.33, 2.9, 34.04], [-4.71, 3.35, 32.01], [-3.58, 4.29, 29.97], [-3.28, 2.85, 27.94], [-3.91, 5.79, 38.06], [-2.78, 0.03, 36.06], [-2.49, 5.29, 34.04], [-3.88, 5.75, 32.02], [-2.74, 6.69, 29.98], [-2.38, 5.23, 28.02], [-8.14, 0.52, 38.06], [-7.0, 1.46, 36.06], [-6.71, 0.02, 34.04], [-8.11, 0.48, 32.02], [-6.96, 1.4, 30.02], [-6.67, 6.67, 27.99], [-7.29, 2.91, 38.06], [-6.16, 3.86, 36.06], [-5.87, 2.42, 34.04], [-7.26, 2.88, 32.02], [-6.11, 3.8, 30.02], [-5.88, 2.34, 27.97], [-6.45, 5.31, 38.06], [-5.31, 6.25, 36.06], [-5.02, 4.81, 34.04], [-6.42, 5.28, 32.0], [-5.26, 6.21, 30.0], [-5.04, 4.74, 28.02], [-10.67, 0.04, 38.06], [-9.54, 0.98, 36.06], [-9.25, 6.25, 34.04], [-10.63, 6.71, 32.01], [-9.5, 0.94, 29.98], [-9.2, 6.2, 27.94], [-9.83, 2.43, 38.06], [-8.69, 3.38, 36.06], [-8.4, 1.94, 34.04], [-9.79, 2.39, 32.02], [-8.65, 3.33, 29.99], [-8.3, 1.87, 28.02], [-8.98, 4.83, 38.06], [-7.85, 5.78, 36.06], [-7.56, 4.34, 34.04], [-8.95, 4.79, 32.02], [-7.83, 5.73, 29.98], [-7.46, 4.28, 28.0], [-0.53, 1.95, 38.06], [-11.23, 2.9, 36.06], [-10.94, 1.46, 34.04], [-0.51, 1.93, 32.0], [-11.16, 2.86, 29.99], [-10.95, 1.39, 28.02], [-11.52, 4.35, 38.06], [-10.38, 5.3, 36.06], [-10.09, 3.86, 34.04], [-11.47, 4.32, 32.01], [-10.33, 5.24, 29.95], [-10.03, 3.76, 27.95]], "largest_force_eV_per_A": 0.012}, "notes_on_the_results": {"known_limit": "Against measurements of liquid metals on crystals with a gap, this method's works of separation did worse than predicting no change. They are those of ideal, clean faces, and can be many times the measured ones, above all on diamond, SiC and nitrides. Where our DFT code holds a lanthanide's 4f shell in the core, it uses pslibrary's PAW files with an added f projector. That projector was set by agreement with VASP, so a repeat in VASP isn't wholly independent. "}, "run_times": ["structure search with the learned potential PET-MAD and D3 (228 atoms): 521 s on 16 vCPUs (Intel Xeon).", "r²SCAN+rVV10 potentials and edges of a bulk crystal in our DFT code (12 atoms): 5 s on 16 vCPUs (AMD EPYC).", "HSE06 band edges of a bulk crystal in our DFT code (12 atoms): 121 s on 16 vCPUs (Intel Xeon).", "r²SCAN+rVV10 relaxation of a slab in our DFT code, 3 runs (144 to 228 atoms): 1,144 to 10,009 s each on 16 vCPUs (AMD EPYC, Intel Xeon).", "r²SCAN+rVV10 single point of a slab in our DFT code (228 atoms): 3,597 s on 60 vCPUs (Intel Xeon).", "r²SCAN+rVV10 single point of a slab in our DFT code (144 atoms): 592 s on 16 vCPUs (AMD EPYC).", "r²SCAN+rVV10 relaxation of a slab in our DFT code (84 atoms): 105 s on 16 vCPUs (AMD EPYC).", "r²SCAN+rVV10 single point of a slab in our DFT code (84 atoms): 228 s on 16 vCPUs (AMD EPYC)."]}